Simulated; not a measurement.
{"subject": "Segregation of N to the (10-13)[1-210] symmetric tilt boundary of Ru (hcp)", "series": ["Guests at the (10-13)[1-210] symmetric tilt boundary of Ru (hcp), in which the guest changes", "N at the grain boundaries of Ru (hcp), in which the boundary changes", "N at the (10-13)[1-210] symmetric tilt boundary of hcp metals, in which the host changes"], "method": "Plane-wave PAW r²SCAN, at a cutoff of 510 eV, with no spin–orbit coupling, zero-point energy or entropy. The periodic cell has 132 sites and one guest for every 0.67 nm² of the boundary, 8.1 Å from its images. Its size is fixed, and its second boundary, whose atoms are held, is 13.5 Å away. The learned potential PET-MAD proposed forms at the boundary from 62 starts. r²SCAN relaxed 7 of those forms, mostly the likeliest to be lowest. The perfect crystal, in a cell of 96 sites, was searched likewise. The starts had the guest both on sites and in holes, and an atom that it replaces goes to the perfect crystal. A guest beside a vacancy wasn't tried, and a large one may lie lower there. Relaxations ran to 0.015 eV/Å, looser than the program's default, on 6 k-points with a Gaussian smearing of 0.25 eV. Each energy is a single point on 30 k-points, at a smearing of 0.15 eV, with a search for lower electronic states, extrapolated to no smearing. In those the program solves a few k-points and interpolates to the rest, which isn't its default, and the search's trials take a coarser mesh. The other cells' meshes are about as dense. The other methods are such single points on r²SCAN's lowest structures, scaled to their own volume of Ru: PBEsol (480 eV, lengths × 0.9954) and RPBE (480 eV, lengths × 1.0116). Neighbours are an element's atoms up to 1.25 times as far as its nearest. A segregation energy is a form's energy less that of the guest's lowest form in the perfect crystal, so a negative one means that the boundary binds it. Whether the guest would dissolve or precipitate isn't tested.", "known_errors": "In our tests on 14 cases in metals, twice the area moved the lowest segregation energy by 0.04 eV on average (6% of the mean size, and at most 0.20 eV), and the change in the work of separation by 0.05 eV on average (5% of the mean size, and at most 0.39 eV). Harder searches on other potentials found a form over 0.05 eV lower, in the bulk or at the boundary, in none of 40 random cases, and on the faces in 1 of 40.", "lab_check": "This sort missed its lab check, of segregation energies in metals. Differences between guests' enthalpies in one metal were off by 0.43 eV, or 139% of their measured size. The median of three of our higher-energy boundaries stood for a polycrystal. Ours is the lowest site's energy at 0 K, while a measurement is made hot, and averages over many sites.", "clean_boundary": {"method": "r²SCAN", "crystal": "hcp", "disorientation_deg": 62.47, "energy_J_m2": 0.772, "excess_volume_A": 0.11, "work_of_separation_J_m2": 5.85, "roomiest_hole_radius_A": 2.06, "roomiest_hole_radius_in_the_bulk_A": 1.89, "repeat_in_coincidence_cells": 1, "found_by": "A search of 1,768 trials on interatomic potentials, ranked by the learned PET-MAD, varied the grains' slide, the boundary's number of atoms and its repeat, at the crystal's composition. r²SCAN relaxed the lowest candidates, and this is the lowest of those that ended soundly, or the simplest that ties with it."}, "in_the_perfect_crystal": [{"form": "interstitial", "r²SCAN": {"nearest_site_of_the_clean_cell_A": 1.89, "guest_to_neighbours_A": {"Ru": [2.0, 2.01, 2.01, 2.01, 2.01, 2.01]}, "guest_Voronoi_volume_A3": 8.1, "largest_move_of_the_host_A": 0.12, "guest_Bader_charge_e": -1.13}}, {"form": "interstitial", "r²SCAN": {"nearest_site_of_the_clean_cell_A": 1.5, "guest_to_neighbours_A": {"Ru": [1.84, 1.87, 1.87, 1.87]}, "guest_Voronoi_volume_A3": 9.5, "largest_move_of_the_host_A": 0.33, "guest_Bader_charge_e": -0.99, "above_the_lowest_eV": 0.19}}], "at_the_boundary": [{"form": "interstitial, on the plane", "such_places_per_nm2": 4.5, "r²SCAN": {"nearest_site_of_the_clean_cell_A": 1.8, "guest_to_neighbours_A": {"Ru": [1.92, 1.97, 1.97, 1.97, 1.97]}, "guest_Voronoi_volume_A3": 9.0, "largest_move_of_the_host_A": 0.12, "guest_Bader_charge_e": -1.05, "segregation_energy_eV": -1.35}}, {"form": "interstitial, on the plane", "such_places_per_nm2": 4.5, "r²SCAN": {"nearest_site_of_the_clean_cell_A": 2.05, "guest_to_neighbours_A": {"Ru": [2.08, 2.08, 2.08, 2.08, 2.09, 2.1]}, "guest_Voronoi_volume_A3": 8.7, "largest_move_of_the_host_A": 0.11, "guest_Bader_charge_e": -1.09, "segregation_energy_eV": -1.13}}, {"form": "interstitial, 1.3 Å from the plane", "such_places_per_nm2": 9.0, "r²SCAN": {"nearest_site_of_the_clean_cell_A": 1.5, "guest_to_neighbours_A": {"Ru": [1.85, 1.89, 1.89, 1.89]}, "guest_Voronoi_volume_A3": 10.1, "largest_move_of_the_host_A": 0.36, "guest_Bader_charge_e": -0.99, "segregation_energy_eV": -0.89}}, {"form": "interstitial, on the plane", "such_places_per_nm2": 4.5, "r²SCAN": {"nearest_site_of_the_clean_cell_A": 1.64, "guest_to_neighbours_A": {"Ru": [1.89, 1.89, 1.89, 1.9]}, "guest_Voronoi_volume_A3": 9.7, "largest_move_of_the_host_A": 0.25, "guest_Bader_charge_e": -0.99, "segregation_energy_eV": -0.88}}, {"form": "interstitial, 0.6 Å from the plane", "such_places_per_nm2": 9.0, "r²SCAN": {"nearest_site_of_the_clean_cell_A": 1.83, "guest_to_neighbours_A": {"Ru": [1.95, 1.97, 1.97, 2.04, 2.05]}, "guest_Voronoi_volume_A3": 9.0, "largest_move_of_the_host_A": 0.12, "guest_Bader_charge_e": -1.06, "segregation_energy_eV": -0.86}}, {"form": "interstitial, 1.2 Å from the plane", "such_places_per_nm2": 9.0, "r²SCAN": {"nearest_site_of_the_clean_cell_A": 1.83, "guest_to_neighbours_A": {"Ru": [1.97, 1.97, 2.0, 2.03, 2.05, 2.05]}, "guest_Voronoi_volume_A3": 8.2, "largest_move_of_the_host_A": 0.15, "guest_Bader_charge_e": -1.12, "segregation_energy_eV": -0.47}}], "lowest_form": {"segregation_energy_eV": {"r²SCAN": -1.35, "PBEsol": -1.34, "RPBE": -1.26}, "agreement": "The methods agree on the sign. In r²SCAN, PBEsol and RPBE the boundary binds the guest. They span 0.09 eV, or 7% of the largest."}, "cohesion": {"method": "The cell is parted at the weakest cut that was found for the clean boundary (others may be as weak) by 13 Å of vacuum, with a dipole correction, and relaxed. The change in the work of separation is the guest's energy on the faces less that in its lowest form at the boundary (Rice and Wang's measure), so a positive one strengthens it and a negative one embrittles it. This is ideal brittle parting, with no plasticity, and it matters only as far as the guest gathers there. r²SCAN relaxed 3 of the potential's forms on the faces.", "lab_check": "This sort passed its lab check, of the sign of a guest's effect on cohesion in metals. Most of those measurements are loose, and the size of the change is unchecked.", "doubts": ["Some of these results are doubtful; see the notes after them."], "with_the_guest_in_its_lowest_form_on_or_just_under_either_face": {"form": "added, 1.2 Å beyond the outermost plane of a face", "r²SCAN": {"guest_to_neighbours_A": {"Ru": [1.82, 1.82]}, "largest_move_of_the_host_A": 0.12, "guest_Bader_charge_e": -0.82, "change_in_work_function_eV": 0.45, "segregation_energy_eV": -2.63}, "change_in_work_of_separation_eV_per_guest": {"r²SCAN": -1.29, "PBEsol": -1.22, "RPBE": -1.41}, "at_this_coverage": {"r²SCAN": {"J_m2": -0.31, "percent_of_the_clean_work": -5.3}}, "agreement": "The methods agree on the sign. In r²SCAN, PBEsol and RPBE it lowers the work of separation of the boundary. They span 0.19 eV, or 13% of the largest."}, "with_the_guest_left_where_that_cut_finds_it": "the same form", "notes_on_the_results": {"doubts": ["In r²SCAN, on the faces, the cell without the guest is magnetic, which may be an artefact."]}}, "structure": {"about": "The lowest form at the boundary, relaxed in r²SCAN, in Å, from the guest outwards. The boundary is normal to z.", "cell": [[8.112, 0.0, 0.0], [4.056, 8.217, 0.0], [0.0, 0.0, 26.949]], "atoms": "N 0.00 0.00 0.00; Ru 0.00 1.92 0.00; Ru -1.43 -0.20 -1.33; Ru 1.43 -0.20 -1.33; Ru -1.43 -0.20 1.33; Ru 1.43 -0.20 1.33; Ru 1.36 -2.68 0.00; Ru -1.37 -2.68 0.00; Ru 0.00 1.60 -2.66; Ru 0.00 1.60 2.66; Ru 0.00 -2.21 -2.36; Ru 0.00 -2.21 2.36; Ru 2.75 1.79 0.00; Ru -2.75 1.79 0.00; Ru 1.36 3.63 1.34; Ru 1.36 3.63 -1.34; Ru -1.36 3.63 1.34; Ru -1.36 3.63 -1.34; Ru 2.71 1.59 -2.64; Ru 2.71 1.59 2.64; Ru -2.71 1.59 -2.64; Ru -2.71 1.59 2.64; Ru 1.36 -0.45 -3.86; Ru -1.36 -0.45 -3.86; Ru 1.36 -0.45 3.86; Ru -1.36 -0.45 3.86; Ru -2.71 -2.20 -2.34; Ru -2.71 -2.20 2.34; Ru 2.71 -2.20 2.34; Ru 2.71 -2.20 -2.34; Ru -4.06 -0.17 -1.26; Ru -4.06 -0.17 1.26; Ru -4.06 -2.64 0.00; Ru 0.00 4.02 -3.60; Ru 0.00 4.02 3.60; Ru -1.35 2.01 -4.84; Ru 1.36 2.01 -4.84; Ru 1.35 2.01 4.84; Ru -1.36 2.01 4.84; Ru 0.00 -2.43 -5.03; Ru 0.00 -2.43 5.03; Ru 4.05 3.63 -1.34; Ru 4.06 3.63 1.35; Ru -4.06 -0.44 -3.86; Ru -4.06 -0.44 3.86; Ru 2.70 4.03 3.60; Ru 2.71 4.03 -3.60; Ru 0.00 0.01 -6.06; Ru 0.00 0.01 6.06; Ru 2.70 -2.44 -5.02; Ru 2.70 -2.44 5.02; Ru -2.71 -2.44 -5.02; Ru -2.71 -2.44 5.02; Ru 4.06 2.01 -4.84; Ru 2.70 0.01 6.05; Ru 4.06 2.01 4.84; Ru 2.71 0.00 -6.05; Ru -2.71 0.00 6.05; Ru -2.70 0.00 -6.05; Ru 0.00 3.79 -6.25; Ru 0.00 3.79 6.25; Ru 5.41 4.03 3.60; Ru 5.41 4.03 -3.60; Ru 1.35 -1.99 -7.26; Ru -1.35 -1.99 -7.26; Ru -1.35 -1.99 7.26; Ru 1.35 -1.99 7.26; Ru 1.35 1.79 -7.45; Ru -1.36 1.79 -7.45; Ru 1.35 1.79 7.46; Ru 2.70 3.79 -6.24; Ru 2.70 3.78 6.24; Ru -1.36 1.79 7.46; Ru -4.06 -1.99 -7.26; Ru -4.06 -1.99 7.26; Ru 0.00 -0.22 -8.67; Ru 0.00 -0.22 8.67; Ru 4.05 1.79 -7.46; Ru 4.05 1.79 7.46; Ru 2.70 -0.22 -8.67; Ru 2.70 -0.22 8.67; Ru -2.71 -0.22 -8.67; Ru -2.71 -0.22 8.67; Ru 5.41 3.79 -6.24; Ru 5.41 3.79 6.24; Ru 0.00 -3.98 8.49; Ru 0.00 -3.98 -8.49; Ru -2.70 -3.98 8.48; Ru -2.70 -3.98 -8.48; Ru 0.00 2.24 -9.64; Ru 0.00 2.24 9.64; Ru 1.35 -2.22 -9.91; Ru -1.35 -2.22 -9.91; Ru 1.35 -2.22 9.91; Ru -1.35 -2.22 9.91; Ru 2.70 2.24 -9.64; Ru -2.70 2.24 -9.64; Ru 2.70 2.24 9.64; Ru -2.70 2.24 9.64; Ru -5.41 -3.98 8.48; Ru -5.41 -3.98 -8.48; Ru -4.06 -2.22 -9.91; Ru -4.06 -2.22 9.91; Ru 1.35 0.22 -10.86; Ru -1.35 0.22 -10.86; Ru 1.35 0.22 10.86; Ru -1.35 0.22 10.86; Ru 4.06 0.22 -10.86; Ru 4.06 0.22 10.86; Ru 1.35 3.98 -11.16; Ru -1.35 3.98 -11.15; Ru 1.35 3.98 11.16; Ru -1.35 3.98 11.16; Ru 0.00 -1.84 -12.14; Ru 0.00 -1.84 12.14; Ru 0.00 1.97 -12.22; Ru 0.00 1.97 12.22; Ru 4.05 3.98 -11.16; Ru 4.05 3.98 11.16; Ru 2.70 -1.84 -12.14; Ru 2.70 -1.84 12.14; Ru -2.71 -1.84 -12.14; Ru -2.71 -1.84 12.14; Ru 2.70 1.97 -12.22; Ru -2.70 1.97 -12.22; Ru 2.70 1.97 12.22; Ru -2.70 1.97 12.22; Ru 1.35 0.00 -13.47; Ru -1.35 0.00 -13.47; Ru 1.35 -3.77 -13.47; Ru -1.35 -3.77 -13.47; Ru -4.06 0.00 -13.47; Ru -4.06 -3.77 -13.47"}, "run_times": ["relaxations with the learned potential PET-MAD, which propose the guest's sites, 3 runs (96 to 132 atoms): 95 to 246 s each on 16 vCPUs (AMD EPYC).", "r²SCAN relaxation, 13 runs (96 to 133 atoms): 80 to 734 s each on 8 vCPUs (AMD EPYC).", "r²SCAN single point, with a search for lower electronic states, in the DFT code, 3 runs (96 to 97 atoms): 664 to 996 s each on 8 vCPUs (AMD EPYC).", "PBEsol stresses of the perfect crystal, for its lattice, in the DFT code (2 atoms): 13 s on 16 vCPUs (AMD EPYC).", "PBEsol single point, with a search for lower electronic states, in the DFT code, 2 runs (96 to 97 atoms): 510 to 578 s each on 8 vCPUs (AMD EPYC).", "RPBE stresses of the perfect crystal, for its lattice, in the DFT code (2 atoms): 13 s on 16 vCPUs (AMD EPYC).", "RPBE single point, with a search for lower electronic states, in the DFT code, 2 runs (96 to 97 atoms): 440 to 588 s each on 8 vCPUs (AMD EPYC).", "r²SCAN single point, with a search for lower electronic states, in the DFT code, 6 runs (132 to 133 atoms): 51 to 362 s each on one H200.", "r²SCAN single point, with a search for lower electronic states, in the DFT code, 4 runs (133 atoms): 1,080 to 1,302 s each on 16 vCPUs (AMD EPYC).", "PBEsol single point, with a search for lower electronic states, in the DFT code, 4 runs (132 to 133 atoms): 25 to 50 s each on one H200.", "RPBE single point, with a search for lower electronic states, in the DFT code, 4 runs (132 to 133 atoms): 27 to 55 s each on one H200.", "r²SCAN relaxation, 3 runs (132 to 133 atoms): 15 to 21 s each on one H200.", "r²SCAN relaxation, 2 runs (133 atoms): 539 to 596 s each on 16 vCPUs (AMD EPYC)."]}